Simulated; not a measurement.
{"formula": "Nb2V3Ir", "space_group": "P6_3/mmc", "property": "Bader charges", "method": {"name": "r²SCAN, with Bader's analysis of the density", "program": "our DFT code", "known_error": "In our tests on over 100 crystals, our DFT code's and VASP's mean charges of an element differed by 0.01 e in the median, and by about 0.3 e at most, in perchlorates, where our DFT code's match a calculation with all the electrons."}, "notes": ["A Bader charge is not an oxidation state: in a salt it's usually smaller, and in an alloy it also counts how the atoms share the space.", "Our own script averages the atoms' charges, and gives any maximum of the density on a bond between two like atoms of a non-metal or metalloid to those atoms.", "Electrons between the atoms, as in an electride, count as an atom's unless the density has a maximum there.", "The values leave out spin–orbit coupling."], "values": {"mean_charges_e": {"Nb": 0.79, "V": 0.28, "Ir": -2.44}, "mean_basin_volumes_Å3": {"Nb": 15.7, "V": 12.3, "Ir": 22.8}}, "structure": {"cell": {"a": 5.01, "c": 8.39}, "sites": [["Nb", "4f", "1/3", "2/3", 0.0559], ["V", "6h", 0.8285, 0.657, 0.25], ["Ir", "2a", 0, 0, 0]], "relaxed_in": "r²SCAN", "starting_structure": "a guess, made by putting other elements into another crystal's structure, and relaxing or resizing it with learned potentials"}, "ground_state": {"method": "r²SCAN", "program": "our DFT code", "energy_above_hull_meV_per_atom": 27, "magnetic_order": "none"}, "run_times": {"this_property": ["Our DFT code, r²SCAN single point with Bader charges (12 atoms, 600 k-points): 31 s on 4 vCPUs (AMD EPYC)."]}}